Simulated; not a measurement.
{"reaction": "RuF5 + GeH3 → RuF4 + GeH3F", "what": "Abstraction in the gas: GeH3 takes F from Ru.", "about": "One reaction of two uncharged molecules in the gas. The first is a precursor for atomic layer or chemical vapour deposition, a fragment of one or the product of its earlier exchanges, and the other a co-reactant, etchant, by-product or radical that it may meet. Such reactions run where doses overlap, and are only analogues of those on a surface. The reaction was listed by rule, so the same pair may react faster in another way, and its molecules may never have been made. Each is taken as a monomer, though some, such as BH3 and many of Al's, dimerise. Formulas show which atoms are joined, and no multiple bonds.", "method": {"program": "PySCF 2.15.1, in Gaussian basis sets with density fitting. Elements beyond Kr have scalar-relativistic core potentials, and lighter ones no relativity.", "search": "The learned potential OrbMol-v2 searched each molecule's shapes, conformers and spins. It sought the path from random guesses with the bonds half made, and by drawing the free molecules together, and followed each saddle down on both sides. Isomers of one complex are taken to interconvert freely.", "structures": "The lowest few forms of each molecule and the lowest path's saddles were relaxed in ωB97X-D3(BJ), in def2-TZVP with def2-SVP on C and H. So were that path's intermediates, and the reactants' complex and the deepest one where the potential binds them by over 34 kJ/mol, in one whole spin. That functional also gave the harmonic vibrations (by finite differences), the dipoles, the Mayer bond orders and the Hirshfeld charges, whose free atoms are spherical, spin-restricted Hartree–Fock ones.", "energies": "Single points on those structures in def2-TZVPD, with no counterpoise correction. ωB97M-V is the main method, and each molecule has the spin that is lowest in it. Open shells are unrestricted, and so is a singlet saddle, pair's complex or molecule with a partly filled d shell, where ωB97X-D3(BJ) finds that lower. Those states were tested for stability only in that functional, from which the others start. The d⁰ molecules of Cr, Ru and Os were tested too, unless a doubt says otherwise, but are taken as open shells only where all four functionals prefer that by 8 kJ/mol or more, since exact exchange favours it. Other singlet molecules are restricted and untested. r²SCAN has no exact exchange, and usually puts barriers too low. Spin–orbit coupling is left out, but for the levels of free O, OH and halogen atoms, which are from separate first-order PBE0 runs in our DFT code.", "CCSD(T)": "On restricted Hartree–Fock orbitals with a frozen core, in def2-TZVPP, plus MP2's change on going to def2-QZVPP. It isn't extrapolated to a complete basis. Transition metals' outer s and p shells, and the d shells of Ga to Br and In to I, are correlated in these valence bases with no counterpoise correction, which overbinds their saddles and complexes (by up to 26 kJ/mol, or 39%, in a few tests in MP2).", "thermal_terms": "Ideal gases at 1 bar, of rigid rotors with unscaled harmonic vibrations, each in one conformer. The entropy of modes under about 100 cm⁻¹ is damped by Grimme's formula. All the methods share these terms.", "rates": "Transition-state theory from the free reactants over each saddle, with Eckart's tunnelling. That is in series with their meeting, as hard spheres 5 Å across, and with the products' parting, by detailed balance with such a meeting (or for a single product, with its falling apart at kT/h). They're forward rates, in the limit of high pressure, with any complex in a steady state. An error of 10 kJ/mol changes one eightfold at 300 °C. The shared entropies' error can be tenfold too, and isn't in the spread."}, "known_errors": ["Against measurements on small molecules, ωB97M-V missed three of our five marks. Its reaction enthalpies are off by 7 kJ/mol on average (8%) in 27 cases with no transition metal, which passed, and by 20 (24%) in 14 with one, which missed. Its 16 rates of abstraction are off threefold on average, which passed. Its 12 other rates are off twentyfold, and their changes between like cases by 106%, which missed. The worst are its only two of transition metals: Ti(NMe2)4 with NH3 is ten million times too slow, for no known reason, and Fe(CO)4 with H2, which changes spin, 20,000 times too fast. Its 20 activation energies are off by 7 kJ/mol (42%), which missed. In that order CCSD(T), which lacks that Ti case, is off by 6%, 16%, elevenfold, eightfold and 21%. Four more cases have no calculated rate. Nearly all the rates are of silanes and germanes, and none is of Mo, W, Ru, Rh or Ir, nor of an exchange between centres, a silylation, an addition to an oxo or a transfer of O.", "In 47 random cases with a rate, most of them small, a separate search from other random starts gave one over ten times higher in 1 (2%), by 300,000 times, and over ten times lower in 2.", "DFT refines only the potential's lowest saddle for a stage, unless that fails. "], "molecules": {"RuF5": {"spin": "quartet", "reacting_bonds": ["Ru–F 1.83 Å, order 0.89"], "charges_e": ["Ru +1.02"], "dipole_D": 0.68, "symmetry_number": 4}, "GeH3": {"spin": "doublet", "dipole_D": 0.02, "symmetry_number": 3}, "RuF4": {"spin": "quintet", "charges_e": ["Ru +0.99"], "dipole_D": 0.0, "symmetry_number": 4}, "GeH3F": {"spin": "singlet", "reacting_bonds": ["Ge–F 1.75 Å, order 0.92"], "charges_e": ["Ge +0.41"], "dipole_D": 2.18, "symmetry_number": 3}}, "reaction_enthalpy_at_298_K_kJ_mol": {"ωB97M-V": -292.9, "PW6B95-D3(BJ)": -278.3, "PBE0-D3(BJ)": -269.6, "r²SCAN-D4": -229.7, "CCSD(T)": -298.0, "range": "68.3 kJ/mol, 25% of their mean size", "signs": "agree"}, "of_which_zero_point_kJ_mol": 6.1, "reaction_entropy_at_298_K_J_mol_K": 4.7, "ωB97M-V_reaction_free_energy_at_1_bar_kJ_mol": {"100 °C": -294.5, "200 °C": -294.6, "300 °C": -294.6, "400 °C": -294.5}, "paths": [{"whole_spin": "quintet", "tries": 80, "path": "The lowest found. A lower one may exist.", "stages": [{"no_saddle_in_DFT": "On the potential the free reactants can fall together into the products' complex with no barrier. ωB97X-D3(BJ) single points at 17 places on that approach, from -5 to -372 kJ/mol over those molecules in their lowest spins, rise by 7 kJ/mol, so there may be a barrier of up to about that, but a search from their top found no saddle of this reaction."}], "lowest_complexes_found": [{"what": "the products' complex", "enthalpy_over_the_free_reactants_at_298_K_kJ_mol": {"ωB97M-V": -364.3, "PW6B95-D3(BJ)": -343.5, "PBE0-D3(BJ)": -330.9, "r²SCAN-D4": -297.9, "range": "66.4 kJ/mol, 20% of their mean size", "signs": "agree"}, "entropy_at_298_K_J_mol_K": -126.6, "parting": ["Ru–F 2.28 Å, order 0.22"], "forming": ["Ge–F 1.81 Å, order 0.68"], "charge_on_the_first_reactants_atoms_e": -0.35, "spin_on_them": 3.99}, {"what": "the reactants' complex", "enthalpy_over_the_free_reactants_at_298_K_kJ_mol": {"ωB97M-V": -73.2, "PW6B95-D3(BJ)": -76.1, "PBE0-D3(BJ)": -73.8, "r²SCAN-D4": -77.7, "range": "4.5 kJ/mol, 6% of their mean size", "signs": "agree"}, "entropy_at_298_K_J_mol_K": -137.9, "parting": ["Ru–F 1.86 Å, order 0.78"], "forming": ["Ge–F 2.77 Å, order 0.04"], "other_bonds_between_the_two": ["Ru–Ge 3.07 Å, order 0.24", "Ru–H 1.82 Å, order 0.39"], "charge_on_the_first_reactants_atoms_e": -0.26, "spin_on_them": 3.06}]}], "rates": {"no_saddle": "The methods enter only by the reaction's free energy, so their agreement says nothing of the rate's error.", "°C": [100, 200, 300, 400], "log10_rate_constant_cm3_per_molecule_and_s": {"hard spheres": [-9.5, -9.5, -9.4, -9.4]}, "ωB97M-V_log10_chance_per_collision": [0.0, 0.0, 0.0, 0.0], "ωB97M-V_limited_at_300_°C_by": "the reactants' meeting, so this is only a ceiling, and the need to line up can make the real rate far lower"}, "doubts": ["Some of these results are doubtful; see the notes after them."], "notes_on_the_results": {"doubts": ["A stage of the quintet path has no saddle in DFT, and its rate takes that stage to be no bottleneck."]}, "run_times": ["search over shapes, conformers and spins, with the learned potential OrbMol-v2, 4 runs (4 to 6 atoms): 11 to 35 s each on 4 vCPUs (AMD EPYC, Intel Xeon).", "ωB97X-D3(BJ) relaxations and vibrations, and single points in four functionals, in PySCF, 2 runs (5 to 6 atoms): 4,340 to 4,537 s each on 16 vCPUs (AMD EPYC, Intel Xeon).", "ωB97X-D3(BJ) relaxations and vibrations, and single points in four functionals, in PySCF, 2 runs (4 to 5 atoms): 32 to 65 s each on 4 vCPUs (AMD EPYC, Intel Xeon).", "search for a reaction's path, with the learned potential OrbMol-v2 (10 atoms): 159 s on 16 vCPUs (AMD EPYC).", "ωB97X-D3(BJ) single points along a path, and a saddle search from its top, in PySCF (10 atoms): 2,124 s on 8 vCPUs (AMD EPYC).", "ωB97X-D3(BJ) relaxation of a complex, its vibrations, and single points in four functionals, in PySCF, 2 runs (10 atoms): 1,306 to 1,756 s each on 8 vCPUs (AMD EPYC).", "CCSD(T) in a triple-zeta basis, and MP2 in that and a quadruple-zeta one, in PySCF (6 atoms): 1,750 s on 16 vCPUs (AMD EPYC).", "CCSD(T) in a triple-zeta basis, and MP2 in that and a quadruple-zeta one, in PySCF, 2 runs (4 to 5 atoms): 47 to 65 s each on 4 vCPUs (AMD EPYC, Intel Xeon).", "CCSD(T) in a triple-zeta basis, and MP2 in that and a quadruple-zeta one, in PySCF (5 atoms): 1,692 s on 8 vCPUs (AMD EPYC)."]}